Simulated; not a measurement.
{"formula": "FrSb2", "space_group": "C2/m", "property": "effective masses", "method": {"name": "r²SCAN+rVV10 without spin–orbit coupling or phonons, as the bare bands' conductivity masses, averaged over each edge's carriers at 300 K", "program": "The DFT code and BoltzTraP2 26.3.1", "known_error": "In our tests against HSE06 with spin–orbit coupling, r²SCAN's mean masses were 8% off for the electrons of 12 semiconductors and 13% off for the holes of nine, which were mostly too light."}, "notes": ["A carrier's mass is the harmonic mean over directions.", "The distance to the next band is the least at one k-point, among the states within 0.1 eV of the edge.", "Spin–orbit coupling on its heavy atoms can change the masses markedly.", "Coordinates of k are in the reciprocal axes of the conventional cell.", "The remaining notes are on the crystal's structure and ground state.", "Nearly all the compounds of Fr from which the hull is built are copies of like elements' compounds, so a missing competing phase is likelier than usual.", "Without spin–orbit coupling, a narrow gap in r²SCAN+rVV10 of a compound of Sb, Te, Hg or Tl can be too wide as well as too narrow."], "values": {"electron_mass_mₑ": 0.23, "electron_masses_by_direction_mₑ": {"along b": 0.12, "normal to the ab plane": 0.25, "along a": 0.97}, "electron_density_of_states_mass_mₑ": 0.3, "effective_density_of_conduction_states_at_300_K_per_cm3": 4.2e+18, "conduction_bottom_at": "zone-boundary point k = (0, 0, 0.5)", "distance_to_the_next_conduction_band_eV": 0.45, "hole_mass_mₑ": 0.9, "hole_masses_by_direction_mₑ": {"along c": 0.38, "along b": 1.5, "normal to the bc plane": 22}, "hole_density_of_states_mass_mₑ": 2.3, "effective_density_of_valence_states_at_300_K_per_cm3": 8.6e+19, "valence_top_at": "zone-boundary point k = (1, 0, 0)", "distance_to_the_next_valence_band_eV": 0.57}, "structure": {"cell": {"a": 14.881, "b": 4.197, "c": 8.876, "beta": 105.97}, "sites": [["Fr", "4i", 0.1656, 0, 0.2016], ["Sb", "4i", 0.0909, 0, 0.609], ["Sb", "4i", 0.4357, 0, 0.1927]], "relaxed_in": "r²SCAN+rVV10", "starting_structure": "a guess, made by putting other elements into another crystal's structure, with its cell estimated from like compounds, by learned potentials and a fit to DFT's volumes"}, "ground_state": {"method": "r²SCAN+rVV10", "program": "dft", "energy_above_hull_meV_per_atom": 0, "magnetic_order": "none"}, "run_times": {"this_property": ["r²SCAN+rVV10 single point with band energies, 6 runs (6 atoms, 96 k-points): from 18 s (bands at 78 k-points) to 43 s (bands at 320 k-points) on 16 vCPUs, summing to 2.8 min.", "BoltzTraP2, band interpolation and Boltzmann transport (6 atoms, 3 bands, 641 irreducible k-points): 27 s on 4 vCPUs (Intel Xeon).", "Together these used 46 vCPU-minutes."]}}